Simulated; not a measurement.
{"formula": "La3IrC4", "space_group": "C2/m", "property": "orbital make-up of the electronic states", "method": {"name": "r²SCAN, with Löwdin's projections of the states", "program": "our DFT code", "known_error": "In our tests on 61 crystals, our DFT code and VASP agreed within 0.05 eV on a centre and 1 point on a share nine times in ten, but another choice of orbitals often changes a share by 10 to 60% of itself, and typically moves a centre by 0.1 eV, or by 0.3 for an early metal's d and 0.7 for a metal's p."}, "notes": ["Our DFT code projects the states on free atoms' orbitals, made orthogonal by Löwdin's method, and our own script averages over energy, so counts and shares are approximate.", "A shell's centre is the mean energy of the middle 80% of its filled states, over all its element's atoms, and its marks are the means around their 10% and 90% points. Its count includes its share of the bonds, so a formally empty shell has one too.", "Energies are from the Fermi level, and states are counted down to −12 eV, or −17 for La 5d and C 2p. A shell may have gaps between its marks, so its centre is a mean and needn't be a level. Weight in a distant band can pull a mark far out, and the centre too.", "Densities of states are of both spins, and are converged to about 5%, except beside narrow peaks and in dips. Those at the Fermi level are averaged over about 0.1 eV, so beside a steep edge they take in its tail.", "The rest of the states lies in shells that aren't named, such as most elements' outer s, or in no orbital, as between the atoms. Most metals' empty p shells aren't projected on, so their neighbours' counts and shares take in part of that weight.", "The d shell of La is wide enough to take in part of the neighbours' states, so its weight in the filled states and at the Fermi level can be too high.", "The f shell of La is empty in the free atom, so its count is mixed in from other states, and its weight in the filled states and at the Fermi level depends much on the projection.", "These states are calculated without spin–orbit coupling, which would split Ir 5d."], "values": {"filled_shells": {"La 5d": {"electrons_per_atom": 2.0, "centre_eV": -2.87, "lower_mark_eV": -7.1, "upper_mark_eV": -0.4}, "La 4f": {"electrons_per_atom": 0.2, "centre_eV": -2.5, "lower_mark_eV": -5.6, "upper_mark_eV": -0.3}, "Ir 5d": {"electrons_per_atom": 7.7, "centre_eV": -3.42, "lower_mark_eV": -6.6, "upper_mark_eV": -2.2}, "C 2p": {"electrons_per_atom": 3.1, "centre_eV": -4.94, "lower_mark_eV": -10.1, "upper_mark_eV": -2.0}}, "states_at_the_fermi_level_per_eV_per_atom": 0.2, "mean_states_per_eV_per_atom_in_ranges_from_the_fermi_level": {"−1.5 to 0 eV": 0.33, "−0.3 to 0 eV": 0.27, "0 to 0.3 eV": 0.24, "0 to 1.5 eV": 0.54}, "shares_at_the_fermi_level_percent": {"La 5d": 60, "C 2p": 17, "La 4f": 9, "Ir 5d": 5, "the rest": 9}, "states_at_the_fermi_level_per_eV_per_atom_of_its_element": {"La 5d": 0.32, "La 4f": 0.047, "Ir 5d": 0.084, "C 2p": 0.067}}, "structure": {"cell": {"a": 16.854, "b": 3.888, "c": 4.46, "beta": 98.91}, "sites": [["La", "2a", 0, 0, 0], ["La", "4i", 0.1752, 0, 0.7122], ["Ir", "2d", 0, 0.5, 0.5], ["C", "4i", 0.3301, 0, 0.7749], ["C", "4i", 0.3993, 0, 0.6685]], "relaxed_in": "r²SCAN", "starting_structure": "a guess, made by putting other elements into a known structure and scaling its cell"}, "ground_state": {"method": "r²SCAN", "program": "our DFT code", "energy_above_hull_meV_per_atom": 4, "magnetic_order": "none"}, "notes_on_the_results": {"notes": ["Within 1.5 eV of the Fermi level the density of states, per eV and atom and averaged over about 0.1 eV, is highest (0.95) at the upper end of that range. Within 1.5 eV of the Fermi level it is lowest (0.051) at the lower end of that range."]}, "run_times": {"this_property": ["Our DFT code, r²SCAN single point with density of states (8 atoms, 648 k-points, 4,335-point k-mesh for the density of states): 33 s on 16 vCPUs (AMD EPYC)."]}}